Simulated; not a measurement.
{"formula": "Sr3LuIrO6", "space_group": "R-3c", "property": "orbital make-up of the electronic states", "method": {"name": "r²SCAN, with Löwdin's projections of the states", "program": "our DFT code", "known_error": "In our tests on 61 crystals, our DFT code and VASP agreed within 0.05 eV on a centre and 1 point on a share nine times in ten, but another choice of orbitals often changes a share by 10 to 60% of itself, and typically moves a centre by 0.1 eV, or by 0.3 for an early metal's d and 0.7 for a metal's p."}, "notes": ["Our DFT code projects the states on free atoms' orbitals, made orthogonal by Löwdin's method, and our own script averages over energy, so counts and shares are approximate.", "A shell's centre is the mean energy of the middle 80% of its filled states, over all its element's atoms, and its marks are the means around their 10% and 90% points. Its count includes its share of the bonds, so a formally empty shell has one too.", "What a shell has below the lowest energy that is counted, as in the 2s bands of N, O and F, is left out, so its count can be short.", "Energies are from the valence-band top, and states are counted down to −12 eV. A shell may have gaps between its marks, so its centre is a mean and needn't be a level. Weight in a distant band can pull a mark far out, and the centre too.", "The shares of the highest filled and the lowest empty state are means over any states that are degenerate with them. Those within 0.3 eV can differ, since a flatter band nearby can outweigh that state.", "The rest of the states lies in shells that aren't named, such as most elements' outer s, or in no orbital, as between the atoms. At the lowest empty state it is so large that the named shells are a poor description. Most metals' empty p shells aren't projected on, so their neighbours' counts and shares take in part of that weight.", "The empty d shell of Sr is projected on for the shares, and not for the counts.", "The d shells of Sr and Lu are wide enough to take in part of the neighbours' states, so their weight in the filled states can be too high.", "r²SCAN puts Lu's filled 4f levels too high, so their centre is too shallow.", "These states are calculated without spin–orbit coupling, which would split Ir 5d and Lu 4f.", "The remaining notes are on the crystal's structure and ground state.", "In our tests on compounds of Rh, Ir, Pd, Pt or Au with oxygen or a halogen, the gap in r²SCAN was typically 30 to 50% narrower than HSE06's, which may itself be too wide.", "With spin–orbit coupling a gap in r²SCAN is usually too narrow, so it needn't be nearer the real one than the gap without."], "structure": {"cell": {"a": 9.739, "c": 11.337}, "sites": [["Sr", "18e", 0.369, 0, 0.25], ["Lu", "6a", 0, 0, 0.25], ["Ir", "6b", 0, 0, 0], ["O", "36f", 0.0209, 0.1769, 0.3844]], "relaxed_in": "r²SCAN", "starting_structure": "a guess, made by putting other elements into another crystal's structure, and relaxing or resizing it with learned potentials"}, "values": {"filled_shells": {"Lu 5d": {"electrons_per_atom": 1.3, "centre_eV": -4.07, "lower_mark_eV": -5.8, "upper_mark_eV": -1.6}, "Lu 4f": {"electrons_per_atom": 14.0, "centre_eV": -3.26, "lower_mark_eV": -3.7, "upper_mark_eV": -2.6}, "Ir 5d": {"electrons_per_atom": 7.1, "centre_eV": -2.63, "lower_mark_eV": -5.6, "upper_mark_eV": -0.2}, "O 2p": {"electrons_per_atom": 5.1, "centre_eV": -3.66, "lower_mark_eV": -5.5, "upper_mark_eV": -1.8}}, "shares_within_0.3_eV_of_the_valence_band_top_percent": {"Ir 5d": 61, "O 2p": 33, "Sr 4d": 2, "Lu 5d": 1, "Lu 4f": 1, "the rest": 2}, "shares_within_0.3_eV_of_the_conduction_band_bottom_percent": {"Ir 5d": 39, "O 2p": 20, "Sr 4d": 19, "Lu 5d": 9, "the rest": 14}, "shares_of_the_highest_filled_state_percent": {"Ir 5d": 53, "O 2p": 43, "Lu 4f": 2, "Sr 4d": 1, "the rest": 1}, "shares_of_the_lowest_empty_state_percent": {"Sr 4d": 10, "Lu 5d": 5, "O 2p": 3, "Ir 5d": 1, "the rest": 82}}, "ground_state": {"method": "r²SCAN", "program": "our DFT code", "energy_above_hull_meV_per_atom": 0, "magnetic_order": "none"}, "run_times": {"this_property": ["Our DFT code, r²SCAN single point with density of states, 2 runs (22 atoms, 4×4×4 k-mesh, 8×8×8 k-mesh for the density of states): 44 to 55 s each on 16 vCPUs (Intel Xeon).", "Of these, the runs added for the analysis of the shells (methods run: r²SCAN) used 15 vCPU-minutes.", "Of these, the runs added for the analysis of the band edges (methods run: r²SCAN) used 12 vCPU-minutes.", "A calculation may also rest on runs that weren't added for it."]}}